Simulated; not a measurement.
{"formula": "CaCm2H8", "space_group": "Immm", "property": "orbital make-up of the electronic states", "method": {"name": "r²SCAN, with Löwdin's projections of the states", "program": "our DFT code", "known_error": "In our tests on 61 crystals, our DFT code and VASP agreed within 0.05 eV on a centre and 1 point on a share nine times in ten, but another choice of orbitals often changes a share by 10 to 60% of itself, and typically moves a centre by 0.1 eV, or by 0.3 for an early metal's d and 0.7 for a metal's p."}, "notes": ["Our DFT code projects the states on free atoms' orbitals, made orthogonal by Löwdin's method, and our own script averages over energy, so counts and shares are approximate.", "A shell's centre is the mean energy of the middle 80% of its filled states, over all its element's atoms, and its marks are the means around their 10% and 90% points. Its count includes its share of the bonds, so a formally empty shell has one too.", "Energies are from the valence-band top, and states are counted down to −12 eV, or −17 for Cm 6d. A shell may have gaps between its marks, so its centre is a mean and needn't be a level. Weight in a distant band can pull a mark far out, and the centre too.", "In reality the 5f states of Cm are much changed by spin–orbit coupling and by correlation, which are left out, so their figures are only a rough guide.", "The shares of the highest filled and the lowest empty state are means over any states that are degenerate with them. Those within 0.3 eV can differ, since a flatter band nearby can outweigh that state.", "The rest of the states lies in shells that aren't named, such as most elements' outer s, or in no orbital, as between the atoms. Most metals' empty p shells aren't projected on, so their neighbours' counts and shares take in part of that weight.", "The empty d shell of Ca is projected on for the shares, and not for the counts.", "The d shells of Ca and Cm are wide enough to take in part of the neighbours' states, so their weight in the filled states can be too high.", "The remaining notes are on the crystal's structure and ground state.", "Nearly all the compounds of Cm from which the hull is built are copies of like elements' compounds, so a missing competing phase is likelier than usual.", "r²SCAN can choose the wrong magnetic order, or give one to a crystal that really has none."], "values": {"filled_shells": {"Cm 6d": {"electrons_per_atom": 2.2, "centre_eV": -4.23, "lower_mark_eV": -5.8, "upper_mark_eV": -2.2}, "Cm 5f": {"electrons_per_atom": 7.1, "centre_eV": -3.52, "lower_mark_eV": -4.2, "upper_mark_eV": -2.9}, "H 1s": {"electrons_per_atom": 1.2, "centre_eV": -4.28, "lower_mark_eV": -6.3, "upper_mark_eV": -2.2}}, "shares_within_0.3_eV_of_the_valence_band_top_percent": {"H 1s": 64, "Cm 5f": 15, "Cm 6d": 10, "Ca 3d": 9, "the rest": 2}, "shares_within_0.3_eV_of_the_conduction_band_bottom_percent": {"Cm 6d": 45, "Ca 3d": 23, "Cm 5f": 21, "H 1s": 6, "the rest": 5}, "shares_of_the_highest_filled_state_percent": {"H 1s": 72, "Cm 5f": 15, "Ca 3d": 10, "Cm 6d": 2, "the rest": 2}, "shares_of_the_lowest_empty_state_percent": {"Cm 6d": 45, "Ca 3d": 25, "Cm 5f": 17, "H 1s": 9, "the rest": 5}}, "structure": {"cell": {"a": 3.798, "b": 5.228, "c": 11.352}, "sites": [["Ca", "2a", 0, 0, 0], ["Cm", "4i", 0, 0, 0.323], ["H", "4h", 0, 0.2221, 0.5], ["H", "4j", 0.5, 0, 0.1826], ["H", "8l", 0, 0.2697, 0.154]], "relaxed_in": "r²SCAN", "starting_structure": "a guess, made by putting other elements into another crystal's structure, with its cell estimated from like compounds, by learned potentials and a fit to DFT's volumes"}, "ground_state": {"method": "r²SCAN", "program": "our DFT code", "energy_above_hull_meV_per_atom": 7, "magnetic_order": "antiferromagnetic"}, "notes_on_the_results": {"notes": ["The remaining notes are on the crystal's structure and ground state.", "At its size, the gap in r²SCAN is typically 20 to 40% too narrow, by our tests, and can be under half the real one."]}, "run_times": {"this_property": ["Our DFT code, r²SCAN single point with density of states, 2 runs (22 atoms, 144 k-points, 825-point k-mesh for the density of states, spin-polarised): 42 to 46 s each on 16 vCPUs (Intel Xeon).", "Of these, the runs added for the analysis of the shells (methods run: r²SCAN) used 11 vCPU-minutes.", "Of these, the runs added for the analysis of the band edges (methods run: r²SCAN) used 12 vCPU-minutes.", "A calculation may also rest on runs that weren't added for it."]}}